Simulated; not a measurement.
{"formula": "BaSr2WN4", "space_group": "Pbca", "property": "orbital make-up of the electronic states", "method": {"name": "r²SCAN, with Löwdin's projections of the states", "program": "our DFT code", "known_error": "In our tests on 61 crystals, our DFT code and VASP agreed within 0.05 eV on a centre and 1 point on a share nine times in ten, but another choice of orbitals often changes a share by 10 to 60% of itself, and typically moves a centre by 0.1 eV, or by 0.3 for an early metal's d and 0.7 for a metal's p."}, "notes": ["Our DFT code projects the states on free atoms' orbitals, made orthogonal by Löwdin's method, and our own script averages over energy, so counts and shares are approximate.", "A shell's centre is the mean energy of the middle 80% of its filled states, over all its element's atoms, and its marks are the means around their 10% and 90% points. Its count includes its share of the bonds, so a formally empty shell has one too.", "What a shell has below the lowest energy that is counted, as in the 2s bands of N, O and F, is left out, so its count can be short.", "Energies are from the valence-band top, and states are counted down to −12 eV, or −17 for Ba 5p. A shell may have gaps between its marks, so its centre is a mean and needn't be a level. Weight in a distant band can pull a mark far out, and the centre too.", "The shares of the highest filled and the lowest empty state are means over any states that are degenerate with them. Those within 0.3 eV can differ, since a flatter band nearby can outweigh that state.", "The rest of the states lies in shells that aren't named, such as most elements' outer s, or in no orbital, as between the atoms. Most metals' empty p shells aren't projected on, so their neighbours' counts and shares take in part of that weight.", "The empty d shells of Ba and Sr are projected on for the shares, and not for the counts.", "The d shells of Ba and Sr are wide enough to take in part of the neighbours' states, so their weight in the filled states can be too high.", "These states are calculated without spin–orbit coupling, which would split Ba 5p and W 5d.", "The remaining notes are on the crystal's structure and ground state.", "The gap in r²SCAN is typically 20 to 30% too narrow, by our tests."], "structure": {"cell": {"a": 9.815, "b": 11.852, "c": 10.607}, "sites": [["Ba", "8c", 0.1871, 0.1189, 0.2277], ["Sr", "8c", 0.032, 0.1035, 0.6243], ["Sr", "8c", 0.1278, 0.6403, 0.5329], ["W", "8c", 0.196, 0.112, 0.9013], ["N", "8c", 0.063, 0.0103, 0.8453], ["N", "8c", 0.1155, 0.2272, 0.9961], ["N", "8c", 0.1848, 0.5321, 0.0062], ["N", "8c", 0.2082, 0.6705, 0.7635]], "relaxed_in": "r²SCAN", "starting_structure": "a guess, made by putting other elements into another crystal's structure, and relaxing or resizing it with learned potentials"}, "values": {"filled_shells": {"Ba 5p": {"electrons_per_atom": 6.0, "centre_eV": -12.03, "lower_mark_eV": -13.1, "upper_mark_eV": -11.4}, "W 5d": {"electrons_per_atom": 3.8, "centre_eV": -2.93, "lower_mark_eV": -5.4, "upper_mark_eV": -2.6}, "N 2p": {"electrons_per_atom": 4.4, "centre_eV": -1.54, "lower_mark_eV": -3.1, "upper_mark_eV": -0.3}}, "shares_within_0.3_eV_of_the_valence_band_top_percent": {"N 2p": 87, "Sr 4d": 5, "Ba 5d": 4, "the rest": 3}, "shares_within_0.3_eV_of_the_conduction_band_bottom_percent": {"Sr 4d": 30, "Ba 5d": 29, "W 5d": 18, "N 2p": 9, "the rest": 13}, "shares_of_the_highest_filled_state_percent": {"N 2p": 91, "Sr 4d": 4, "Ba 5d": 1, "the rest": 3}, "shares_of_the_lowest_empty_state_percent": {"Sr 4d": 33, "Ba 5d": 28, "W 5d": 18, "N 2p": 9, "the rest": 11}}, "ground_state": {"method": "r²SCAN", "program": "our DFT code", "energy_above_hull_meV_per_atom": 0, "magnetic_order": "none"}, "notes_on_the_results": {"notes": ["The highest energy at which Ba 5p holds most of the states is −11.31 eV, and the next band begins 7.75 eV above that."]}, "run_times": {"this_property": ["Our DFT code, r²SCAN single point with density of states, 2 runs (64 atoms, 3×3×3 k-mesh, 180-point k-mesh for the density of states): 12 to 14 min each on 16 vCPUs (Intel Xeon).", "Of these, the runs added for the analysis of the shells (methods run: r²SCAN) used 3.8 vCPU-hours.", "Of these, the runs added for the analysis of the band edges (methods run: r²SCAN) used 3.1 vCPU-hours.", "A calculation may also rest on runs that weren't added for it."]}}